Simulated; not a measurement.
{"subject": "a clean grain boundary", "material": "TaN (WC type)", "boundary": "(50-54) twin boundary", "method": "Plane-wave PAW DFT in our DFT code, at 0 K, without vibrations or spin–orbit coupling. The cell is a periodic bicrystal of 140 atoms, with two equivalent boundaries about 15 Å apart. r²SCAN relaxed its atoms (to 0.01 eV/Å, from a shaken start in place of the program's test for saddles) and its third vector, with the other two held at r²SCAN's bulk lattice. The boundary's energy is the bicrystal's excess over the perfect crystal, on the same k-points in the plane. The work of separation is the energy to part one boundary into two faces in the same repeat, so it has no plastic work and no larger reconstruction. The faces are as the cut leaves them, and may keep part of the boundary. r²SCAN relaxed the faces on a coarser mesh, and their energy is on the bicrystal's. The values in PBEsol and RPBE are single points on r²SCAN's structures, scaled evenly to each method's own bulk volume. The bicrystal's mesh has 64 k-points, a Gaussian smearing of 0.15 eV is extrapolated to none, and the smooth cutoff's middle is 510 eV in r²SCAN, 480 eV in PBEsol and 480 eV in RPBE. The search for lower electronic states was on for these energies.", "search": "Potentials only proposed the structures. 10,742 trials, many with annealing, varied the grains' slide and the boundary's number of atoms, in one coincidence cell alone, at the crystal's own composition. Most ran on the learned potential NEP89, and the learned potential PET-MAD ranked the best. The first two searches, which were independent, did not end on the same energy. r²SCAN relaxed 3 candidates, and this is the lowest that ended soundly, or the simplest within 0.003 J/m² plus 0.7% of it. The cut is the weakest that the potential found among 96 flat and wavy ones, with the two weakest compared in r²SCAN.", "lab_check": "Our energies of conducting compounds' boundaries have no lab check, as we found no usable measurement.", "our_tests": "These are of samples from all our crystals. Of 62 boundaries searched again, about three times as long and from other seeds, 4 fell by 3 to 5% in energy and no other by over 1%. In 30, grains 1.7 times as thick changed the energy by 1.3% on average (at most 6.5%), and the excess volume by 0.03 Å (10% of its mean). Relaxing 13 again, with no symmetry and the program's own tolerances and test for saddles, left 12 within 0.5%, while one grain of the other transformed. On six, VASP's r²SCAN was within 3% of our DFT code's in the work of separation, and in the energy within 4%, or 0.003 J/m² for a twin of 0.02.", "doubts": ["Its work of separation is an upper bound, as a larger repeat or a further search may find a weaker cut.", "Some of these results are doubtful; see the notes after them."], "geometry": {"relation": "The upper grain is the lower one turned by 180° about the boundary's normal.", "disorientation_deg": 70, "lower_grain's_directions": {"x": "[1-210]", "y": "[20-2-5]"}, "r²SCAN_lattice_constants_A": [2.937, 2.937, 2.885], "in_series": ["twins by 180° on planes through [1-210], at 110° (twice the plane's angle to (0001))"]}, "boundary_energy_J_m2": {"r²SCAN": 2.505, "PBEsol": 2.55, "RPBE": 2.05}, "work_of_separation_J_m2": {"r²SCAN": 4.2, "PBEsol": 4.47, "RPBE": 3.38}, "agreement": "The methods agree on the sign of the boundary's energy, and span 20% of r²SCAN's value. The methods agree on the sign of the work of separation, and span 26% of r²SCAN's value.", "r²SCAN_plain_faces": {"about": "r²SCAN relaxed the perfect crystal's slab, 14 Å thick or more and in its smallest repeat, at the flat cut on this plane that the potential found weakest. Where the grains' planes differ, it's the mean of their two slabs. The work to those faces is the work of that cleaving less the boundary's energy.", "work_of_cleaving_the_perfect_crystal_J_m2": 6.45, "work_of_separation_to_those_faces_J_m2": 3.94}, "r²SCAN_form": {"about": "A bond joins unlike atoms within 2.78 Å, so any between like atoms go uncounted. An atom is disturbed if its nearest shells, of twelve or more atoms, lie, as a root mean square, over a tenth of the shortest bond from their places in either grain. A hole's radius is the distance from its middle to the nearest nucleus. Counts are for one boundary.", "excess_volume_A3_per_A2": 0.55, "repeat_in_coincidence_cells": 1, "repeat's_area_A2": 51.8, "the_boundary's_plane_is": "no mirror or glide plane", "disturbed_atoms_per_nm2": 56.0, "net_bonds_missing_per_nm2": 23.2, "bonds_cut_in_separation_per_nm2": 21.2, "shortest_distances_A": {"bicrystal": {"N–N": 2.58, "N–Ta": 2.0, "Ta–Ta": 2.81}, "bulk": {"N–N": 2.88, "N–Ta": 2.23, "Ta–Ta": 2.88}}, "roomiest_hole's_radius_A": {"bicrystal": 2.12, "bulk": 1.84}}, "r²SCAN_sites": {"about": "The 12 most disturbed of the boundary's unlike sites, and then the bulk's.", "columns": ["element", "height_over_the_boundary_A", "in_each_repeat", "bonds", "shortest_bond_A", "mean_bond_A", "voronoi_volume_A3", "bader_charge_e", "moment_muB"], "rows": [["Ta", -0.34, 1, 5, 2.08, 2.14, 11.6, 1.64, 0.0], ["Ta", -0.29, 1, 3, 2.0, 2.0, 13.4, 1.37, 0.0], ["N", -0.14, 1, 4, 2.0, 2.04, 12.2, -1.62, 0.0], ["N", 0.23, 1, 5, 2.13, 2.17, 12.1, -1.68, 0.0], ["N", 1.7, 1, 5, 2.08, 2.15, 11.6, -1.7, 0.0], ["N", 0.91, 1, 5, 2.11, 2.12, 10.8, -1.74, 0.0], ["Ta", 0.27, 1, 6, 2.15, 2.19, 11.1, 1.97, 0.0], ["N", -2.53, 1, 5, 2.14, 2.23, 12.1, -1.61, 0.0], ["Ta", -2.65, 1, 5, 2.14, 2.22, 12.2, 1.45, 0.0], ["Ta", 1.27, 1, 4, 2.08, 2.15, 13.2, 1.26, 0.0], ["Ta", -1.49, 1, 4, 2.22, 2.22, 13.5, 1.02, 0.0], ["Ta", 0.16, 1, 5, 2.05, 2.16, 11.6, 1.79, 0.0], ["Ta", "bulk", null, 6, 2.23, 2.23, 10.8, 1.66, 0.0], ["N", "bulk", null, 6, 2.23, 2.23, 10.8, -1.66, 0.0]]}, "r²SCAN_other_forms": [{"repeat_in_coincidence_cells": 1, "boundary_energy_J_m2": 2.577, "excess_volume_A3_per_A2": 0.48}, {"repeat_in_coincidence_cells": 1, "boundary_energy_J_m2": 2.577, "excess_volume_A3_per_A2": 0.52}], "r²SCAN_structure": {"about": "The relaxed bicrystal, in Cartesian Å. One boundary lies at z = 15.09, and the other at about 0.", "cell": [[2.937, 0.0, 0.0], [0.0, 17.65, 0.0], [0.0, 0.0, 30.19]], "atoms": ["Ta 0.73 1.36 0.16", "N 2.20 17.39 0.23", "Ta 0.73 15.78 0.27", "N 0.73 3.59 0.33", "N 2.20 7.15 0.91", "Ta 2.20 13.10 1.27", "N 0.73 11.54 1.61", "N 2.20 15.13 1.70", "Ta 2.20 3.10 2.00", "N 0.73 1.50 2.29", "Ta 0.73 6.85 2.41", "N 2.20 5.19 2.62", "Ta 2.20 10.69 2.91", "N 0.73 9.04 3.08", "Ta 0.73 14.67 3.25", "N 2.20 12.94 3.46", "Ta 2.20 0.72 3.67", "N 0.73 16.76 3.92", "Ta 0.73 4.55 4.11", "N 2.20 2.88 4.24", "Ta 2.20 8.37 4.53", "N 0.73 6.71 4.65", "Ta 0.73 12.24 4.95", "N 2.20 10.56 5.08", "Ta 2.20 16.06 5.37", "N 0.73 14.39 5.50", "Ta 0.73 2.20 5.76", "N 2.20 0.55 5.89", "Ta 2.20 6.04 6.18", "N 0.73 4.37 6.32", "Ta 0.73 9.87 6.62", "N 2.20 8.20 6.75", "Ta 2.20 13.69 7.03", "N 0.73 12.03 7.18", "Ta 0.73 17.51 7.43", "N 2.20 15.84 7.58", "Ta 2.20 3.68 7.83", "N 0.73 2.02 7.97", "Ta 0.73 7.52 8.28", "N 2.20 5.85 8.40", "Ta 2.20 11.35 8.72", "N 0.73 9.68 8.85", "Ta 0.73 15.15 9.11", "N 2.20 13.49 9.28", "Ta 2.20 1.32 9.48", "N 0.73 17.31 9.63", "Ta 0.73 5.15 9.90", "N 2.20 3.47 10.03", "Ta 2.20 8.99 10.39", "N 0.73 7.31 10.49", "Ta 0.73 12.84 10.84", "N 2.20 11.18 10.94", "Ta 2.20 16.62 11.15", "N 0.73 14.96 11.38", "Ta 0.73 2.78 11.54", "N 2.20 1.14 11.68", "Ta 2.20 6.58 11.99", "N 0.73 4.91 12.07", "Ta 0.73 10.45 12.44", "N 2.20 8.90 12.56", "Ta 2.20 14.32 12.99", "N 0.73 12.76 13.01", "Ta 0.73 0.44 13.20", "N 2.20 16.52 13.22", "Ta 2.20 4.26 13.60", "N 0.73 2.59 13.81", "Ta 2.20 9.60 14.75", "Ta 2.20 6.80 14.81", "N 0.73 8.14 14.96", "Ta 0.73 12.37 15.04", "Ta 2.20 16.29 15.26", "N 0.73 0.26 15.32", "Ta 2.20 1.87 15.37", "N 2.20 14.06 15.43", "N 0.73 10.50 16.01", "Ta 0.73 4.55 16.36", "N 2.20 6.11 16.70", "N 0.73 2.52 16.80", "Ta 0.73 14.55 17.10", "N 2.20 16.15 17.38", "Ta 2.20 10.80 17.50", "N 0.73 12.46 17.72", "Ta 0.73 6.96 18.00", "N 2.20 8.61 18.17", "Ta 2.20 2.98 18.35", "N 0.73 4.71 18.56", "Ta 0.73 16.93 18.77", "N 2.20 0.89 19.02", "Ta 2.20 13.10 19.20", "N 0.73 14.77 19.34", "Ta 0.73 9.28 19.62", "N 2.20 10.94 19.75", "Ta 2.20 5.41 20.04", "N 0.73 7.09 20.17", "Ta 0.73 1.59 20.46", "N 2.20 3.26 20.60", "Ta 2.20 15.45 20.85", "N 0.73 17.10 20.99", "Ta 0.73 11.61 21.28", "N 2.20 13.28 21.41", "Ta 2.20 7.78 21.71", "N 0.73 9.45 21.85", "Ta 0.73 3.96 22.13", "N 2.20 5.62 22.27", "Ta 2.20 0.14 22.52", "N 0.73 1.81 22.68", "Ta 0.73 13.97 22.92", "N 2.20 15.63 23.06", "Ta 2.20 10.13 23.37", "N 0.73 11.80 23.49", "Ta 0.73 6.30 23.81", "N 2.20 7.97 23.94", "Ta 2.20 2.50 24.20", "N 0.73 4.16 24.37", "Ta 0.73 16.33 24.57", "N 2.20 0.34 24.73", "Ta 2.20 12.50 25.00", "N 0.73 14.18 25.12", "Ta 0.73 8.66 25.49", "N 2.20 10.34 25.59", "Ta 2.20 4.81 25.94", "N 0.73 6.47 26.03", "Ta 0.73 1.03 26.25", "N 2.20 2.69 26.47", "Ta 2.20 14.87 26.64", "N 0.73 16.51 26.78", "Ta 0.73 11.07 27.08", "N 2.20 12.74 27.17", "Ta 2.20 7.20 27.54", "N 0.73 8.75 27.66", "Ta 0.73 3.33 28.08", "N 2.20 4.89 28.10", "Ta 2.20 17.21 28.29", "N 0.73 1.13 28.31", "Ta 0.73 13.39 28.70", "N 2.20 15.06 28.91", "Ta 0.73 8.05 29.85", "Ta 0.73 10.85 29.90", "N 2.20 9.51 30.05", "Ta 2.20 5.28 30.14"]}, "notes_on_the_results": {"doubts": ["Few or none of the search's random starts led straight to this form, so a lower one may well exist.", "In r²SCAN the bicrystal is spin-polarised.", "In r²SCAN, PBEsol and RPBE the cleaved cell is spin-polarised."]}, "run_times": ["search for the boundary's low forms, on the learned potential NEP89 (in LAMMPS) and the learned potential PET-MAD, 6 runs: 1,372 to 1,855 s each on 16 vCPUs (AMD EPYC, Intel Xeon).", "r²SCAN relaxation of the bulk, in our DFT code (2 atoms): 33 s on 16 vCPUs (AMD EPYC).", "r²SCAN relaxation of one form of the boundary, with single points of it and of the perfect crystal, in our DFT code, 3 runs (140 atoms): 929 to 1,714 s each on 32 vCPUs (AMD EPYC, AMD EPYC 9755).", "r²SCAN single points of the bicrystal and the perfect crystal, in our DFT code, in which at least one calculation stopped for want of memory: 3,322 s on 32 vCPUs (AMD EPYC 9755).", "r²SCAN single points of the bicrystal and the perfect crystal, in our DFT code, 3 runs (140 atoms): 161 to 231 s each on one H100.", "search for the weakest cut, on the learned potential PET-MAD (140 atoms): 200 s on 16 vCPUs (AMD EPYC).", "r²SCAN relaxation and single point of the cleaved cell, in our DFT code, in which at least one calculation stopped for want of memory, 2 runs (140 atoms): 2,144 to 13,208 s each on 32 vCPUs (AMD EPYC, Intel Xeon).", "r²SCAN relaxation and single point of the cleaved cell, in our DFT code, 3 runs (68 to 140 atoms): 473 to 969 s each on one H100.", "PBEsol relaxation of the bulk, in our DFT code (2 atoms): 27 s on 16 vCPUs (AMD EPYC).", "PBEsol single points of the bicrystal and the perfect crystal, in our DFT code (140 atoms): 64 s on one H100.", "PBEsol single point of the cleaved cell, in our DFT code (140 atoms): 154 s on one H100.", "RPBE relaxation of the bulk, in our DFT code (2 atoms): 26 s on 16 vCPUs (AMD EPYC).", "RPBE single points of the bicrystal and the perfect crystal, in our DFT code (140 atoms): 67 s on one H100.", "RPBE single point of the cleaved cell, in our DFT code (140 atoms): 124 s on one H100.", "search for the perfect crystal's weakest flat cut, on the learned potential PET-MAD (68 atoms): 36 s on 8 vCPUs (AMD EPYC)."]}